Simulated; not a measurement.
{"property": "nucleation of a metal on a surface: a small cluster, flat against heaped", "metal": "W", "atoms": 4, "substrate": "α-cristobalite SiO₂(101) with 4.9 F per nm²", "series": ["W clusters on α-cristobalite SiO₂(101) with 4.9 F per nm², by the number of atoms", "Clusters of 4 atoms on α-cristobalite SiO₂(101) with 4.9 F per nm², by the metal", "Clusters of 4 W atoms, by the substrate"], "slab": "The slab was cut from the bulk crystal, with two sheets of tetrahedra. Its lowest layers are held at the bulk's places, and their cut bonds are capped with H. Its top was annealed with the learned potential PET-MAD-S 1.6, and r²SCAN+rVV10 then chose among several forms. Its cell has 104 atoms.", "method": "Plane-wave PAW DFT, with a dipole correction, a 2×2 k-mesh and 0.03 eV of Gaussian smearing, from which the energies are extrapolated to none. r²SCAN+rVV10 (cutoff 570 eV) chose the structures. PBEsol (510 eV) and rev-vdW-DF2 (510 eV) relaxed those again wherever they give a value, with no wider search. All are on r²SCAN+rVV10's lattice. HSE06+D3(BJ) (510 eV) gives single points on r²SCAN+rVV10's structures. In the DFT code each final energy had a search for lower electronic states with collinear spins, which doesn't try every magnetic order. There is no spin–orbit, zero-point or thermal term, and no vibrations were calculated. The free atom is in each method's lowest state, which needn't be the real atom's.", "search": "The learned potentials PET-MAD-S v1.6.0 and PET-OMat-S v1.0.0 (with D3) and a third one relaxed 490 random, grown and altered starts, and any that split or came within 4.3 Å of its periodic image was dropped. r²SCAN+rVV10 at 450 eV on a 1×1 k-mesh shifted off Γ began to relax 22 of their low structures, and went on with 10, of which 7 had the full settings. A potential also chose some of the relaxations' steps, but every structure here ends on DFT's own forces (at most 0.06 eV/Å, or 0.08 in the other relaxed methods).", "definitions": "A cluster is heaped if an atom sits on top of others, or stands over 1.2 Å above one and clearly further from the slab, so an upright one counts. Any other is called flat, and can be tilted, puckered or even three-dimensional. Either may be a saddle. One under which a bond of the slab has parted counts apart, as reacted. Reactions, alloying and defects weren't searched for. But for their difference, the energies are of the lower of flat and heaped, and a positive binding is a gain.", "known_errors": "This method missed our own marks against measurements. In r²SCAN+rVV10, dimers' binding on metals had a median error of 47% (0.09 eV; always guessing the measured median gives 34%), too strong in 6 of 14, with the right sign in 10 of 11 changes over 0.1 eV. Lone atoms' binding, nearly all on metals, had a median error of 26% (0.53 eV; always guessing the measured median gives 15%), too strong in 21 of 26, with the right sign in 48 of 62 changes over 0.1 eV. Whether the flat cluster of six is the lower gave the observed wetting in 50 of 59 pairs, and wrongly said 'wets' in 9 and 'does not wet' in 0, while guessing that metals alone are wetted gets 50. No nitride, silica or passivated face was among these. A search of twice the effort from another seed, on 25 random pairs of this sort, ended over 0.1 eV lower for 8 of 129 structures and as much higher for 1 (by at most 1.2 eV, or 11% of that one's binding against free atoms). It found 6 forms that the first hadn't, and missed 3. With a denser mesh (and a metal one layer thicker) or a wider sheet, the binding per atom of 12 clusters of four against free atoms moved by at most 0.09 eV (2%). Heaped less flat moved by at most 0.11 eV (10% of its mean size), but for one case whose new search missed the lowest heap, by 2.0 eV.", "doubts": ["Some of these results are doubtful; see the notes after them."], "changes_of_form": ["In PBEsol the flat cluster reacted with the surface.", "In rev-vdW-DF2 the flat cluster became heaped."], "structures_in_r²SCAN+rVV10": {"surface_cell_ang": [[12.86, 0.0], [-2.05, 12.69]], "flat": {"shape": "planar", "raised_atoms": 0, "distances_between_neighbours_ang": [2.29, 2.29, 2.29, 2.3, 2.69], "each_atom's_nearest_in_the_slab_ang": ["F 3.63", "F 2.51", "O 3.02, F 3.17", "F 2.39"], "heights_over_the_clean_slab's_highest_atom_but_H_ang": [1.83, 1.69, 1.06, 1.37], "largest_move_of_a_slab_atom_but_H_ang": 0.17, "bader_charge_e": 0.22, "atoms'_Hirshfeld_moments_muB": [0.7, -0.8, 0.7, -0.7], "moment_of_the_cell_muB": 0.0, "highest_filled_and_lowest_empty_level_on_the_mesh_from_the_vacuum_eV": [-3.82, -2.92], "binding_within_the_cluster_lifted_off_and_frozen_eV": 13.01, "binding_of_that_frozen_cluster_to_the_slab_eV": 1.02, "distance_to_its_periodic_image_ang": 9.5, "atoms_from_its_middle_ang": ["W 1.75 -0.52 0.34", "W -0.42 -1.26 0.21", "W -1.73 0.51 -0.43", "W 0.40 1.27 -0.12"], "nearest_slab_atoms_ang": ["F 0.99 2.69 -1.95", "F -0.89 -3.10 -1.43", "O -3.14 1.53 -2.90", "F -4.69 0.10 -1.48", "O 0.59 -1.68 -2.99", "Si -0.75 -2.54 -2.92"]}, "heaped": {"shape": "three-dimensional", "raised_atoms": 2, "distances_between_neighbours_ang": [2.24, 2.28, 2.3, 2.31, 3.03, 3.06], "each_atom's_nearest_in_the_slab_ang": ["F 4.30", "O 2.15", "F 2.16", "F 4.00"], "heights_over_the_clean_slab's_highest_atom_but_H_ang": [3.19, 0.71, 0.95, 2.4], "largest_move_of_a_slab_atom_but_H_ang": 1.56, "bader_charge_e": 0.92, "atoms'_Hirshfeld_moments_muB": [-0.6, -0.8, 0.7, 0.6], "moment_of_the_cell_muB": 0.0, "highest_filled_and_lowest_empty_level_on_the_mesh_from_the_vacuum_eV": [-4.24, -2.9], "binding_within_the_cluster_lifted_off_and_frozen_eV": 13.0, "binding_of_that_frozen_cluster_to_the_slab_eV": 1.92, "distance_to_its_periodic_image_ang": 10.5, "atoms_from_its_middle_ang": ["W -0.57 -0.50 1.37", "W 0.22 1.12 -1.10", "W -1.09 -0.73 -0.86", "W 1.44 0.11 0.59"], "nearest_slab_atoms_ang": ["O 0.16 1.72 -3.17", "F -2.57 -0.63 -2.43", "Si -1.30 0.59 -3.09", "F -1.26 -3.50 -2.28"]}, "reacted": {"shape": "three-dimensional", "distances_between_neighbours_ang": [2.31, 2.42, 2.43, 2.48, 2.56, 2.59], "each_atom's_nearest_in_the_slab_ang": ["F 1.89", "F 2.48", "F 1.88", "O 2.47, Si 2.67"], "heights_over_the_clean_slab's_highest_atom_but_H_ang": [2.37, 0.29, 0.83, 0.19], "slab_bonds_parted": {"F–Si": 2}, "largest_move_of_a_slab_atom_but_H_ang": 4.2, "bader_charge_e": 2.13, "atoms'_Hirshfeld_moments_muB": [0.0, 0.0, 0.0, 0.0], "moment_of_the_cell_muB": 0.0, "highest_filled_and_lowest_empty_level_on_the_mesh_from_the_vacuum_eV": [-5.79, -4.24], "distance_to_its_periodic_image_ang": 10.6, "atoms_from_its_middle_ang": ["W 0.10 0.48 1.45", "W -1.16 0.57 -0.63", "W -0.08 -1.60 -0.09", "W 1.14 0.55 -0.73"], "nearest_slab_atoms_ang": ["F -0.27 -3.22 0.84", "F 0.31 1.21 3.18", "O 2.63 0.38 -2.70", "F -3.31 1.52 -1.41", "Si 0.13 -2.03 -2.62", "Si 0.30 2.51 -2.33", "O -2.68 -0.29 -3.01", "F 3.83 -1.00 -0.94", "Si 1.48 0.38 -3.92", "O 0.58 1.70 -3.75", "Si -3.59 1.02 -2.92"]}}, "states_in_HSE06+D3(BJ)": {"flat": {"moment_of_the_cell_muB": 0.0, "highest_filled_and_lowest_empty_level_on_the_mesh_from_the_vacuum_eV": [-3.8, -2.76]}, "heaped": {"moment_of_the_cell_muB": 0.0, "highest_filled_and_lowest_empty_level_on_the_mesh_from_the_vacuum_eV": [-4.41, -2.58]}, "clean slab": {"band_edges_from_the_vacuum_on_a_2x2_mesh_through_Gamma_eV": [-10.29, -2.06]}}, "lone_adatom": {"binding_against_the_free_atom_eV": {"r²SCAN+rVV10": 0.26, "PBEsol": 0.08, "rev-vdW-DF2": 0.22, "HSE06+D3(BJ)": 0.35}, "in_r²SCAN+rVV10": {"each_atom's_nearest_in_the_slab_ang": ["F 3.50"], "heights_over_the_clean_slab's_highest_atom_but_H_ang": [1.15], "largest_move_of_a_slab_atom_but_H_ang": 0.03, "bader_charge_e": 0.09, "atoms'_Hirshfeld_moments_muB": [5.7], "moment_of_the_cell_muB": 6.0, "highest_filled_and_lowest_empty_level_on_the_mesh_from_the_vacuum_eV": [-4.51, -2.5]}}, "free_atom's_unpaired_electrons": {"r²SCAN+rVV10": 6.0, "PBEsol": 6.0, "rev-vdW-DF2": 6.0, "HSE06+D3(BJ)": 6.0}, "bulk_metal_cohesive_energy_eV": {"r²SCAN+rVV10": 8.35, "PBEsol": 9.14, "rev-vdW-DF2": 8.73}, "clean_slab_in_r²SCAN+rVV10": {"band_edges_from_the_vacuum_on_a_2x2_mesh_through_Gamma_eV": [-9.39, -2.32]}, "other_runs": "Those of the lone adatom, the clean slab and the other references are in this pair's record of two atoms, and each smaller cluster's in its own.", "notes_on_the_results": {"doubts": ["With 4 W, a flat structure that was about 0.9 eV lower on the rough settings didn't keep that form as it was relaxed further. So the flat one that is left lies high, and the energies that would rest on it are left out.", "With 1, 2, 3 and 4 W a reacted structure lies lower in r²SCAN+rVV10, so the intact ones that the energies use are only metastable."]}, "run_times": ["relaxations with a learned potential, and not DFT, 4 runs (108 atoms): 1 to 34 s each on one shared H100.", "search for a cluster's structures on the learned potential PET-MAD-S v1.6.0 (108 atoms): 585 s on 8 vCPUs (Intel Xeon).", "search for a cluster's structures on the learned potential PET-OMat-S v1.0.0 (108 atoms): 1,046 s on 8 vCPUs (Intel Xeon).", "r²SCAN+rVV10 points of a first look at a cluster, in the DFT code, 8 runs (108 atoms): 260 to 2,000 s each on 8 vCPUs (AMD EPYC, Intel Xeon).", "r²SCAN+rVV10 points of a first look at a cluster (first steps chosen on PET-MAD-S v1.6.0, corrected to them), in the DFT code, 4 runs (108 atoms): 269 to 2,631 s each on 8 vCPUs (AMD EPYC, Intel Xeon).", "r²SCAN+rVV10 points of a first look at a cluster (first steps chosen on PET-OMat-S v1.0.0, corrected to them), in the DFT code, 10 runs (108 atoms): 239 to 1,757 s each on 8 vCPUs (AMD EPYC, Intel Xeon).", "r²SCAN+rVV10 points that relax a cluster, in the DFT code, 6 runs (108 atoms): 347 to 2,712 s each on 8 vCPUs (Intel Xeon).", "r²SCAN+rVV10 points that relax a cluster (first steps chosen on PET-OMat-S v1.0.0, corrected to them), in the DFT code, 4 runs (108 atoms): 367 to 1,199 s each on 8 vCPUs (AMD EPYC).", "r²SCAN+rVV10 points that relax a cluster, with the search for lower states, in the DFT code, 8 runs (108 atoms): 305 to 4,483 s each on 16 vCPUs (AMD EPYC, AMD EPYC 9755, Intel Xeon).", "r²SCAN+rVV10 points that relax a cluster, with the search for lower states (first steps chosen on PET-OMat-S v1.0.0, corrected to them), in the DFT code, 2 runs (108 atoms): 726 to 1,691 s each on 16 vCPUs (AMD EPYC).", "PBEsol points that relax a cluster, with the search for lower states (first steps chosen on PET-OMat-S v1.0.0, corrected to them), in the DFT code (108 atoms): 831 s on 16 vCPUs (AMD EPYC).", "PBEsol points that relax a cluster, with the search for lower states, in the DFT code, 3 runs (108 atoms): 225 to 1,736 s each on 16 vCPUs (AMD EPYC, Intel Xeon 6975P-C, Intel Xeon Platinum 8488C).", "rev-vdW-DF2 points that relax a cluster, with the search for lower states (first steps chosen on PET-OMat-S v1.0.0, corrected to them), in the DFT code (108 atoms): 1,867 s on 16 vCPUs (Intel Xeon Platinum 8488C).", "HSE06+D3(BJ) single point of a cluster on its slab, with the search for lower states, in the DFT code, 2 runs (108 atoms): 6,268 to 8,346 s each on 32 vCPUs (Intel Xeon).", "r²SCAN+rVV10 single points of a cluster lifted off its slab, with the search for lower states, in the DFT code, 2 runs (4 atoms): 342 to 739 s each on 8 vCPUs (AMD EPYC 9755).", "rev-vdW-DF2 points that relax a cluster, with the search for lower states, in the DFT code (108 atoms): 400 s on 16 vCPUs (AMD EPYC)."]}